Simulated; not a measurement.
{"formula": "La2Mo3O12", "space_group": "P-42_1m", "property": "effective masses", "method": {"name": "r²SCAN without spin–orbit coupling or phonons, as the bare bands' conductivity masses, averaged over each edge's carriers at 300 K", "program": "The DFT code and BoltzTraP2 26.3.1", "known_error": "We have no test on bands as narrow as its holes', whose masses depend strongly on the functional, and whose real carriers often hop as small polarons, while in our tests the electrons' masses of 12 semiconductors were 8% off HSE06's."}, "notes": ["A carrier's mass is the harmonic mean over directions.", "The distance to the next band is the least at one k-point, among the states within 0.1 eV of the edge.", "A density-of-states mass gives the effective density of states at 300 K, and can lie under the conductivity mass where a band isn't parabolic.", "Values are capped at 50 mₑ. A heavier mass is only rough, and the interpolation's noise can make it far too light.", "The remaining notes are on the crystal's structure and ground state.", "In a wide-gap oxide of Ti, V, Nb, Ta, Mo or W, the gap in r²SCAN is typically 0 to 15% below the measured edge of absorption, by our tests."], "structure": {"cell": {"a": 7.67, "c": 10.978}, "sites": [["La", "4e", 0.1911, 0.6911, 0.262], ["Mo", "2a", 0, 0, 0], ["Mo", "4e", 0.2101, 0.7101, 0.6447], ["O", "4e", 0.1984, 0.6984, 0.4854], ["O", "4e", 0.3701, 0.8701, 0.6887], ["O", "8f", 0.0065, 0.7739, 0.7025], ["O", "8f", 0.0419, 0.8174, 0.0931]], "relaxed_in": "r²SCAN", "starting_structure": "a guess, made by putting other elements into another crystal's structure, and relaxing or resizing it with learned potentials"}, "values": {"electron_mass_mₑ": 2.7, "electron_masses_by_direction_mₑ": {"in the ab plane": 2.6, "along c": 2.7}, "electron_density_of_states_mass_mₑ": 2.3, "effective_density_of_conduction_states_at_300_K_per_cm3": 8.6e+19, "conduction_bottom_at": "Γ", "distance_to_the_next_conduction_band_eV": 0.2, "hole_mass_mₑ": 26, "hole_masses_by_direction_mₑ": {"in the ab plane": 19, "along c": "over 50"}, "hole_density_of_states_mass_mₑ": 24, "effective_density_of_valence_states_at_300_K_per_cm3": 3e+21, "valence_top_at": "Γ", "distance_to_the_next_valence_band_eV": 0.0}, "ground_state": {"method": "r²SCAN", "program": "dft", "energy_above_hull_meV_per_atom": 16, "magnetic_order": "none"}, "notes_on_the_results": {"notes": ["Holes, whose edge lies at Γ: 19.1 mₑ in the ab plane and 100 along c, with a harmonic mean of 26.3. Their density-of-states mass, with all bands and valleys, is 24.2 mₑ. Two bands meet at the edge.", "The remaining notes are on the crystal's structure and ground state.", "The crystal lies 16 meV per atom above another structure of this formula, in space group C2/c."]}, "run_times": {"this_property": ["r²SCAN single point with band energies, 5 runs (34 atoms, 3×3×3 k-mesh): from 20 s (bands at 18 k-points) to 2.7 min (bands at 320 k-points) on 16 vCPUs (AMD EPYC), summing to 7.0 min.", "r²SCAN single point with band energies (34 atoms, 3×3×3 k-mesh, bands at 1 k-point): 28 s on 4 vCPUs (AMD EPYC).", "BoltzTraP2, band interpolation and Boltzmann transport (34 atoms, 19 bands, 116 irreducible k-points): 5 s on 4 vCPUs (AMD EPYC).", "Together these used 1.9 vCPU-hours."]}}